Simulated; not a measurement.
{"reaction": "InF3 + SiCl2 → In(SiCl2F)F2", "what": "Insertion in the gas: SiCl2 inserts into the In–F bond.", "about": "One reaction of two uncharged molecules in the gas. The first is a precursor for atomic layer or chemical vapour deposition, a fragment of one or the product of its earlier exchanges, and the other a co-reactant, etchant, by-product or radical that it may meet. Such reactions run where doses overlap, and are only analogues of those on a surface. The reaction was listed by rule, so the same pair may react faster in another way, and its molecules may never have been made. Each is taken as a monomer, though some, such as BH3 and many of Al's, dimerise. Formulas show which atoms are joined, and no multiple bonds.", "method": {"program": "PySCF 2.15.1, in Gaussian basis sets with density fitting. Elements beyond Kr have scalar-relativistic core potentials, and lighter ones no relativity.", "search": "The learned potential OrbMol-v2 searched each molecule's shapes, conformers and spins. It sought the path from random guesses with the bonds half made, and by drawing the free molecules together, and followed each saddle down on both sides. Isomers of one complex are taken to interconvert freely.", "structures": "The lowest few forms of each molecule and the lowest path's saddles were relaxed in ωB97X-D3(BJ), in def2-TZVP with def2-SVP on C and H. So were that path's intermediates, and the reactants' complex and the deepest one where the potential binds them by over 34 kJ/mol, in one whole spin. That functional also gave the harmonic vibrations (by finite differences), the dipoles, the Mayer bond orders and the Hirshfeld charges, whose free atoms are spherical, spin-restricted Hartree–Fock ones.", "energies": "Single points on those structures in def2-TZVPD, with no counterpoise correction. ωB97M-V is the main method, and each molecule has the spin that is lowest in it. Open shells are unrestricted, and so is a singlet saddle, pair's complex or molecule with a partly filled d shell, where ωB97X-D3(BJ) finds that lower. Those states were tested for stability only in that functional, from which the others start. The d⁰ molecules of Cr, Ru and Os were tested too, unless a doubt says otherwise, but are taken as open shells only where all four functionals prefer that by 8 kJ/mol or more, since exact exchange favours it. Other singlet molecules are restricted and untested. r²SCAN has no exact exchange, and usually puts barriers too low. Spin–orbit coupling is left out, but for the levels of free O, OH and halogen atoms, which are from separate first-order PBE0 runs in our DFT code.", "CCSD(T)": "On restricted Hartree–Fock orbitals with a frozen core, in def2-TZVPP, plus MP2's change on going to def2-QZVPP. It isn't extrapolated to a complete basis. Transition metals' outer s and p shells, and the d shells of Ga to Br and In to I, are correlated in these valence bases with no counterpoise correction, which overbinds their saddles and complexes (by up to 26 kJ/mol, or 39%, in a few tests in MP2).", "thermal_terms": "Ideal gases at 1 bar, of rigid rotors with unscaled harmonic vibrations, each in one conformer. The entropy of modes under about 100 cm⁻¹ is damped by Grimme's formula. All the methods share these terms.", "rates": "Transition-state theory from the free reactants over each saddle, with Eckart's tunnelling. That is in series with their meeting, as hard spheres 5 Å across, and with the products' parting, by detailed balance with such a meeting (or for a single product, with its falling apart at kT/h). They're forward rates, in the limit of high pressure, with any complex in a steady state. An error of 10 kJ/mol changes one eightfold at 300 °C. The shared entropies' error can be tenfold too, and isn't in the spread."}, "known_errors": ["Against measurements on small molecules, ωB97M-V missed three of our five marks. Its reaction enthalpies are off by 7 kJ/mol on average (8%) in 27 cases with no transition metal, which passed, and by 20 (24%) in 14 with one, which missed. Its 16 rates of abstraction are off threefold on average, which passed. Its 12 other rates are off twentyfold, and their changes between like cases by 106%, which missed. The worst are its only two of transition metals: Ti(NMe2)4 with NH3 is ten million times too slow, for no known reason, and Fe(CO)4 with H2, which changes spin, 20,000 times too fast. Its 20 activation energies are off by 7 kJ/mol (42%), which missed. In that order CCSD(T), which lacks that Ti case, is off by 6%, 16%, elevenfold, eightfold and 21%. Four more cases have no calculated rate. Nearly all the rates are of silanes and germanes, and none is of Mo, W, Ru, Rh or Ir, nor of an exchange between centres, a silylation, an addition to an oxo or a transfer of O.", "In 47 random cases with a rate, most of them small, a separate search from other random starts gave one over ten times higher in 1 (2%), by 300,000 times, and over ten times lower in 2.", "DFT refines only the potential's lowest saddle for a stage, unless that fails. "], "molecules": {"InF3": {"spin": "singlet", "reacting_bonds": ["In–F 1.92 Å, order 0.91"], "charges_e": ["In +0.99"], "dipole_D": 0.01, "symmetry_number": 6}, "SiCl2": {"spin": "singlet", "dipole_D": 0.89, "symmetry_number": 2}, "In(SiCl2F)F2": {"spin": "singlet", "reacting_bonds": ["In–Si 2.51 Å, order 0.90", "Si–F 1.59 Å, order 1.18"], "charges_e": ["In +0.69", "Si +0.32"], "dipole_D": 3.25, "symmetry_number": 1}}, "the_parted_bond_in_the_product": "In–F 3.40 Å, order 0.00", "reaction_enthalpy_at_298_K_kJ_mol": {"ωB97M-V": -271.7, "PW6B95-D3(BJ)": -279.0, "PBE0-D3(BJ)": -289.4, "r²SCAN-D4": -294.5, "CCSD(T)": -278.4, "range": "22.8 kJ/mol, 8% of their mean size", "signs": "agree"}, "of_which_zero_point_kJ_mol": 7.9, "reaction_entropy_at_298_K_J_mol_K": -153.1, "ωB97M-V_reaction_free_energy_at_1_bar_kJ_mol": {"100 °C": -213.7, "200 °C": -197.2, "300 °C": -180.7, "400 °C": -164.3}, "paths": [{"whole_spin": "singlet", "tries": 64, "path": "The lowest found. A lower one may exist.", "stages": [{"no_barrier": "On the potential the free reactants can fall together into the product with no barrier. ωB97X-D3(BJ) single points at 23 places on that approach, from +0 to -315 kJ/mol over those molecules in their lowest spins, show none over 4 kJ/mol, though one between two of them wouldn't show, and that functional and basis tend to bind more than ωB97M-V does."}], "lowest_complexes_found": [{"what": "the reactants' complex", "enthalpy_over_the_free_reactants_at_298_K_kJ_mol": {"ωB97M-V": -162.4, "PW6B95-D3(BJ)": -160.3, "PBE0-D3(BJ)": -156.5, "r²SCAN-D4": -161.1, "range": "5.9 kJ/mol, 4% of their mean size", "signs": "agree"}, "entropy_at_298_K_J_mol_K": -152.3, "parting": ["In–F 2.21 Å, order 0.26"], "forming": ["In–Si 3.24 Å, order 0.03", "Si–F 1.74 Å, order 0.75"], "other_bonds_between_the_two": ["In–Cl 2.38 Å, order 0.70"], "charge_on_the_first_reactants_atoms_e": -0.05}]}], "rates": {"no_saddle": "The methods enter only by the reaction's free energy, so their agreement says nothing of the rate's error.", "°C": [100, 200, 300, 400], "log10_rate_constant_cm3_per_molecule_and_s": {"hard spheres": [-9.6, -9.5, -9.5, -9.4]}, "ωB97M-V_log10_chance_per_collision": [0.0, 0.0, 0.0, 0.0], "ωB97M-V_limited_at_300_°C_by": "the reactants' meeting, so this is only a ceiling, and the need to line up can make the real rate far lower"}, "doubts": ["A single product has to lose its energy in collisions, so at a reactor's low pressure the rate can be far lower, or the product may fall apart in another way."], "run_times": ["search over shapes, conformers and spins, with the learned potential OrbMol-v2, 3 runs (3 to 7 atoms): 10 to 21 s each on 4 vCPUs (AMD EPYC).", "ωB97X-D3(BJ) relaxations and vibrations, and single points in four functionals, in PySCF, 2 runs (3 to 4 atoms): 51 to 74 s each on 4 vCPUs (AMD EPYC).", "ωB97X-D3(BJ) relaxations and vibrations, and single points in four functionals, in PySCF (7 atoms): 355 s on 8 vCPUs (AMD EPYC).", "search for a reaction's path, with the learned potential OrbMol-v2 (7 atoms): 112 s on 16 vCPUs (Intel Xeon).", "ωB97X-D3(BJ) single points along a path, in PySCF (7 atoms): 392 s on 8 vCPUs (AMD EPYC).", "ωB97X-D3(BJ) relaxation of a complex, its vibrations, and single points in four functionals, in PySCF (7 atoms): 437 s on 8 vCPUs (Intel Xeon).", "CCSD(T) in a triple-zeta basis, and MP2 in that and a quadruple-zeta one, in PySCF, 2 runs (3 to 4 atoms): 32 to 72 s each on 4 vCPUs (AMD EPYC).", "CCSD(T) in a triple-zeta basis, and MP2 in that and a quadruple-zeta one, in PySCF (7 atoms): 687 s on 16 vCPUs (AMD EPYC)."]}